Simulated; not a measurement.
{"film": "amorphous In–Zn oxide (In:Zn = 1:3)", "defect": "one H in an oxygen vacancy", "series": "Single H atoms in oxygen vacancies in amorphous In–Zn oxide (In:Zn = 1:3), from site to site", "method": "Plane-wave PAW DFT in our DFT code, at the one k-point (¼, ¼, ¼) and at the film's own fixed lattice. r²SCAN found the structures, with the middle of a smooth cutoff at 330 eV in the searches and then at 540 eV. HSE06, DD-PBE0 and HISS are single points at those structures, at 510 eV. DD-PBE0 has 1/ε∞ = 0.252 of exact exchange, by the film's calculated ε∞, and HISS is a double range-separated hybrid. An even number of electrons was relaxed without spin, and then tested for a lower magnetic state in r²SCAN, but in the hybrids only at saddles with a narrow gap. \"HSE06, relaxed\" is no single point, but has each structure converged again in HSE06. At each charge DFT relaxed starting structures about the site, and for a full shell that stayed there a learned potential proposed more. The lowest form at the site was taken, which needn't be the lowest in the cell. Where hops were searched, it then settled, step by step, into any lower minimum that it reaches with its electrons kept, either over less than 0.2 eV or, if that minimum is no hop away, by a way no higher than its lowest hop. Values are for the settled form unless they say otherwise. Only forms with the H on metal were searched, and a hydroxyl beside trapped electrons may lie lower. Further electrons count as the defect's if a metal within 4.2 Å of the H has a good share of them, so their trap may be a new bond beside it. Some starts at −1 moved metals or an O by 1 to 3 Å to make room for one, and how fast such a form arises is unknown. The learned potential followed up only the first round of those starts, and only where that gave a new or lower form. A hop moves an O or H by over 1.5 Å to another site, or changes what an H is bonded to. It keeps any trapped electrons at every minimum and saddle on its way, and in r²SCAN has a barrier back of at least 0.15 eV. Its barrier is r²SCAN's highest saddle over the start, with no zero-point energy or correction for images. Where it has several, those within 0.1 eV of that one were tested too, and some lower ones, as where its prefactor is large. Its rate adds the waiting time over any of them that lengthens the wait by a quarter or more in some method. An untested one may still be the slowest. A rate is along that one way, and counts no time in any minimum but the start. A hop's end may fall further. A single hop may be undone, so these aren't the activation energies of diffusion. Climbing-image nudged elastic bands (NEBs) ran towards the likeliest neighbouring minima. A saddle was sought at each hump, and any that converged was relaxed down both sides, until saddles, or NEBs with no hump, joined the two ends, or a few rounds had run. The lowest hops found are given, with each sort of end in turn. Rates are from harmonic transition-state theory with quantum modes and no thermal expansion, times Skodje and Truhlar's tunnelling factor for a parabolic barrier. A prefactor is one saddle's rate divided by exp(−barrier/kT), so it includes the zero-point energy, which the barrier leaves out. Every method's rate has r²SCAN's prefactor, in which any other mode within 15 cm⁻¹ of zero counts as 15. The modes are the whole cell's, at the lower cutoff. Structures and charges are r²SCAN's. In, Ga and Zn count as bonded to O within 2.65, 2.35 and 2.5 Å, and to H within 2.45, 2.2 and 2.25. A bond to O is broken or made if it passes that by 0.15 Å on both sides. Coordinates are in Å from the O, the vacant site, the H or the middle of two H.", "film's_making": "The film is modelled by 7 cubic, periodic and stoichiometric cells of 153 atoms, with no surface and no hydrogen of their own. A learned potential cooled each from a melt, at 30 K/ps from 1,900 to 700 K, at no pressure. Most compositions were cooled more slowly, but those like this one then tend to crystallise. 3 more of this film's cells were dropped for beginning to crystallise. r²SCAN relaxed the cells to zero pressure, though a cube keeps a shear stress of about 1 GPa, and aged them: it put a vacancy (neutral, and +2) or a proton at each O, or a hydride beside each metal atom, relaxed, undid that and relaxed again, and kept any form that was over 0.04 eV lower with no O–O or metal–metal bond. A wider search can still find lower ones. A sputtered or ALD film isn't made so, and its structure may differ.", "known_errors": "At 34 sites r²SCAN's search was repeated with twice the effort and another seed. Of their 50 lowest barriers, 37 stayed within 0.05 eV. The rest moved by a median of 24%, and three several-fold, mostly as the defect began in another form. At the full cutoff and with opposite finite differences, 12 hops' r²SCAN prefactors moved by 0.08 of a decade (root mean square; 20%), but the harmonic approximation itself wasn't tested. Converged again in cells eight times as large, in r²SCAN at the lower cutoff, 61 barriers moved by 0.10 eV (root mean square; 12% of their mean), and most where the defect rearranges the film widely. Nine more had saddles whose filled level lay over r²SCAN's conduction edge or within 0.3 eV of it, and at least four of those ionised. Even with their electrons kept at the defect, the nine fell by 25% on average (17% in HSE06 at those structures), and two by over 75%. At the same structures, 31 r²SCAN barriers differed in VASP by 0.05 eV (root mean square; 6%). Against the RPA at the same structures, 36 barriers of defects with H were on average 12% lower in r²SCAN, and 7 to 8% in HSE06 and DD-PBE0, while HISS's scattered by 12%. For 24 of bare vacancies, the root mean square difference was 5% in HSE06 and DD-PBE0, 10% in r²SCAN and 14% in HISS.", "lab_check": "We found no measured barrier or rate that is known to be this defect's, so these values are unchecked. Models of films' anneals and transistors' drift that were built on like calculations have missed their tests against measurements.", "cell": {"atoms": "In18 Zn54 O81", "side_Å": 12.46, "film's_density_g/cm³": 6.03}, "site": "cell 6, site 104 (Zn4), an O that was chosen at random, apart from its cell's others, but its defect then led to a lower form of the cell, in which it needn't be a typical one", "charges": [{"charge": "+1", "start": {"vacant_O_site_in_the_perfect_film": {"its_metals_(and_how_many_O_each_has)": "Zn at 1.97 Å (4 O), Zn at 1.98 Å (4 O), Zn at 1.98 Å (4 O), Zn at 2.05 Å (4 O)", "Bader_charge_e": -1.28, "electron's_potential_energy_over_the_mean_at_O_eV": -0.07}, "hydrogen_is": "H on metal", "hydrogen": [{"nearest_O_Å": 2.898, "its_metals": "Zn at 1.75 Å (3 O), Zn at 1.78 Å (3 O), Zn at 2.18 Å (3 O)", "Bader_charge_e": -0.47}]}, "search": "36 relaxations at neighbouring places, 29 NEBs and 34 saddles, after pooling with another search in this cell", "ionising": "It can give electrons to the conduction band, as it becomes a hydroxyl. In r²SCAN the lowest such way found has its top 2.34 eV over the start. That is only an upper bound, and has no rate, since the band lies well over its true edge at this k-point.", "hops": [{"hop": "H moves among the metals", "saddles_on_the_way": 4, "H_moves_Å": [2.11], "film's_change": {"furthest_move": "O by 1.23 Å", "move_over_0.5_Å": "10 O, 6 Zn and 1 In", "bonds_broken": "10 Zn–O", "bonds_made": "1 In–O and 9 Zn–O"}, "saddle": {"its_unstable_mode_moves_most": "H", "hydrogen": [{"nearest_O_Å": 2.258, "its_metals": "Zn at 1.59 Å (3 O), Zn at 2.07 Å (3 O)"}], "imaginary_wavenumber_cm⁻¹": 211}, "end": {"hydrogen_is": "H on metal", "hydrogen": [{"nearest_O_Å": 2.42, "its_metals": "Zn at 1.58 Å (3 O), Zn at 1.84 Å (4 O)", "Bader_charge_e": -0.41}]}, "end_over_the_start_eV": {"r²SCAN": 0.79, "HSE06": 0.76, "DD-PBE0": 0.77, "HSE06, relaxed": 0.77}, "barrier's_range_across_methods": {"percent_of_their_mean": 12}, "zero-point_change_eV": -0.02, "rates": {"100 °C": {"prefactor_THz": 6.2, "log10_of_the_rate_per_second": {"r²SCAN": -0.2, "HSE06": 0.5, "DD-PBE0": 0.4, "HISS": 1.3, "HSE06, relaxed": 0.4}, "range_in_decades": 1.5, "H's_rate_over_D's": 1.2}, "250 °C": {"prefactor_THz": 6.7, "log10_of_the_rate_per_second": {"r²SCAN": 3.5, "HSE06": 4.0, "DD-PBE0": 4.0, "HISS": 4.6, "HSE06, relaxed": 3.9}, "range_in_decades": 1.1, "H's_rate_over_D's": 1.2}, "400 °C": {"prefactor_THz": 7.0, "log10_of_the_rate_per_second": {"r²SCAN": 5.6, "HSE06": 6.0, "DD-PBE0": 6.0, "HISS": 6.4, "HSE06, relaxed": 5.9}, "range_in_decades": 0.8, "H's_rate_over_D's": 1.2}}}, {"hop": "from H on metal to a hydroxyl", "saddles_on_the_way": 1, "H_moves_Å": [1.68], "film's_change": {"furthest_move": "O by 1.47 Å", "move_over_0.5_Å": "5 O and 2 Zn", "bonds_broken": "5 Zn–O", "bonds_made": "4 Zn–O"}, "saddle": {"its_unstable_mode_moves_most": "H", "hydrogen": [{"nearest_O_Å": 1.399, "next_O_Å": 2.76, "between_those_O_Å": 3.05, "nearest_O's_metals": "Zn at 1.83 Å (3 O), Zn at 2.04 Å (4 O), Zn at 2.11 Å (4 O)", "its_metals": "Zn at 1.91 Å (3 O), Zn at 1.92 Å (3 O)", "Bader_charge_e": 0.02}], "atoms_within_3.5_Å_of_the_moving_H_xyz": "H 0.00 0.00 0.00; O 1.07 -0.43 -0.78; Zn -0.21 1.25 1.42; Zn -1.91 -0.09 0.06; Zn 1.20 -2.12 -0.09; Zn 0.31 -0.52 -2.67; O 1.85 1.20 1.67; Zn 2.33 1.88 -0.11; Zn -0.67 2.47 -1.72; O -2.35 1.68 -1.13; O -2.48 -1.92 -0.44; O 1.31 2.41 -1.64; O -0.75 3.05 0.70; Zn 3.00 -0.20 -1.60; O -0.71 1.01 -3.26", "imaginary_wavenumber_cm⁻¹": 1272}, "end": {"hydrogen_is": "a hydroxyl", "hydrogen": [{"nearest_O_Å": 0.98, "next_O_Å": 2.78, "between_those_O_Å": 2.97, "nearest_O's_metals": "Zn at 2.00 Å (4 O), Zn at 2.05 Å (4 O), Zn at 2.11 Å (4 O)", "Bader_charge_e": 0.52}], "trapped_electrons": {"of_the_highest_filled_level": "Zn with 3 O has 13% (and gains 0.44 e), Zn with 3 O has 12% (and gains 0.33 e), Zn with 3 O has 12% (and gains 0.36 e)", "closest_of_those_metals": "Zn–Zn at 2.64 Å, against 3.07 in the perfect film"}}, "barrier's_range_across_methods": {"eV": 0.35, "percent_of_their_mean": 30}, "zero-point_change_eV": -0.1, "rates": {"100 °C": {"prefactor_THz": 410.0, "log10_of_the_rate_per_second": {"r²SCAN": -0.1, "HSE06": -0.8, "DD-PBE0": -1.0, "HISS": -4.8, "HSE06, relaxed": -0.9}, "range_in_decades": 4.8, "H's_rate_over_D's": 3.6}, "250 °C": {"prefactor_THz": 120.0, "log10_of_the_rate_per_second": {"r²SCAN": 3.6, "HSE06": 3.1, "DD-PBE0": 2.9, "HISS": 0.2, "HSE06, relaxed": 3.1}, "range_in_decades": 3.4, "H's_rate_over_D's": 2.1}, "400 °C": {"prefactor_THz": 80.0, "log10_of_the_rate_per_second": {"r²SCAN": 5.8, "HSE06": 5.4, "DD-PBE0": 5.2, "HISS": 3.1, "HSE06, relaxed": 5.3}, "range_in_decades": 2.6, "H's_rate_over_D's": 1.7}}}, {"hop": "from H on metal to a hydroxyl", "saddles_on_the_way": 1, "H_moves_Å": [3.08], "film's_change": {"furthest_move": "Zn by 0.99 Å", "move_over_0.5_Å": "1 Zn", "bonds_broken": "1 Zn–O", "bonds_made": "1 Zn–O"}, "saddle": {"its_unstable_mode_moves_most": "H", "hydrogen": [{"nearest_O_Å": 1.504, "its_metals": "Zn at 1.68 Å (3 O)", "Bader_charge_e": 0.02}], "atoms_within_3.5_Å_of_the_moving_H_xyz": "H 0.00 0.00 0.00; O -0.16 -1.46 0.34; Zn 0.38 1.36 0.91; Zn -0.45 1.59 -1.59; Zn 0.05 -1.82 -1.62; O -0.79 -0.12 -2.42; Zn 2.22 -1.11 0.69; O 1.90 0.43 1.94; Zn -2.05 -1.79 0.90; O -1.29 1.80 1.93; O 2.02 -1.70 -1.47; O -3.13 -0.29 0.26; Zn -2.69 1.58 0.55; Zn 2.79 -0.08 -1.83; Zn -1.69 0.23 2.97; O -1.99 2.64 -0.92; Zn 0.29 -3.09 1.50", "imaginary_wavenumber_cm⁻¹": 1189}, "end": {"hydrogen_is": "a hydroxyl", "hydrogen": [{"nearest_O_Å": 0.969, "next_O_Å": 2.54, "between_those_O_Å": 3.35, "nearest_O's_metals": "Zn at 2.02 Å (4 O), Zn at 2.04 Å (4 O), Zn at 2.09 Å (4 O)", "Bader_charge_e": 0.53}], "trapped_electrons": {"of_the_highest_filled_level": "Zn with 3 O has 14% (and gains 0.41 e), Zn with 3 O has 14% (and gains 0.46 e), Zn with 3 O has 11% (and gains 0.31 e)", "closest_of_those_metals": "Zn–Zn at 2.47 Å, against 3.21 in the perfect film"}}, "end_over_the_start_eV": {"HSE06": 0.03, "DD-PBE0": 0.04, "HSE06, relaxed": 0.04}, "barrier_eV": {"r²SCAN": 1.5, "HSE06": 1.58, "DD-PBE0": 1.59, "HISS": 1.79, "HSE06, relaxed": 1.57}, "barrier's_range_across_methods": {"percent_of_their_mean": 18}, "zero-point_change_eV": -0.03, "rates": {"100 °C": {"prefactor_THz": 61.0, "log10_of_the_rate_per_second": {"r²SCAN": -6.5, "HSE06": -7.5, "DD-PBE0": -7.7, "HISS": -10.4, "HSE06, relaxed": -7.5}, "range_in_decades": 3.9, "H's_rate_over_D's": 2.9}, "250 °C": {"prefactor_THz": 30.0, "log10_of_the_rate_per_second": {"r²SCAN": -1.0, "HSE06": -1.7, "DD-PBE0": -1.9, "HISS": -3.8, "HSE06, relaxed": -1.7}, "range_in_decades": 2.8, "H's_rate_over_D's": 1.9}, "400 °C": {"prefactor_THz": 24.0, "log10_of_the_rate_per_second": {"r²SCAN": 2.1, "HSE06": 1.6, "DD-PBE0": 1.4, "HISS": 0.0, "HSE06, relaxed": 1.6}, "range_in_decades": 2.2, "H's_rate_over_D's": 1.7}}}, {"hop": "from H on metal to a hydroxyl", "saddles_on_the_way": 1, "H_moves_Å": [3.01], "film's_change": {"furthest_move": "Zn by 0.75 Å", "move_over_0.5_Å": "1 Zn and 1 O", "bonds_broken": "1 Zn–O"}, "saddle": {"its_unstable_mode_moves_most": "H", "hydrogen": [{"nearest_O_Å": 1.459, "its_metals": "Zn at 1.68 Å (2 O), Zn at 1.90 Å (3 O)", "Bader_charge_e": -0.01}], "imaginary_wavenumber_cm⁻¹": 1232}, "end": {"hydrogen_is": "a hydroxyl", "hydrogen": [{"nearest_O_Å": 0.975, "next_O_Å": 1.81, "between_those_O_Å": 2.56, "nearest_O's_metals": "Zn at 2.05 Å (4 O), Zn at 2.05 Å (5 O), In at 2.22 Å (5 O)"}], "trapped_electrons": {"of_the_highest_filled_level": "Zn with 2 O has 18% (and gains 0.72 e), Zn with 3 O has 12% (and gains 0.28 e), Zn with 3 O has 7% (and gains 0.21 e)", "closest_of_those_metals": "Zn–Zn at 2.50 Å, against 3.14 in the perfect film"}}, "barrier_eV": {"r²SCAN": 1.55, "HSE06": 1.7, "DD-PBE0": 1.71, "HISS": 1.93, "HSE06, relaxed": 1.7}, "barrier's_range_across_methods": {"eV": 0.37, "percent_of_their_mean": 22}, "zero-point_change_eV": -0.02, "rates": {"100 °C": {"prefactor_THz": 18.0, "log10_of_the_rate_per_second": {"r²SCAN": -7.7, "HSE06": -9.7, "DD-PBE0": -9.9, "HISS": -12.8, "HSE06, relaxed": -9.7}, "range_in_decades": 5.0, "H's_rate_over_D's": 2.7}, "250 °C": {"prefactor_THz": 9.0, "log10_of_the_rate_per_second": {"r²SCAN": -2.0, "HSE06": -3.5, "DD-PBE0": -3.6, "HISS": -5.6, "HSE06, relaxed": -3.4}, "range_in_decades": 3.6, "H's_rate_over_D's": 1.8}, "400 °C": {"prefactor_THz": 7.2, "log10_of_the_rate_per_second": {"r²SCAN": 1.2, "HSE06": 0.1, "DD-PBE0": 0.0, "HISS": -1.6, "HSE06, relaxed": 0.1}, "range_in_decades": 2.8, "H's_rate_over_D's": 1.6}}}]}], "note_on_the_runs": "A run of rough relaxations has up to four, with the time of all and the steps of the longest.", "run_times": ["rough r²SCAN relaxations of a search, in our DFT code, 53 runs (153 atoms): 182 to 657 s each on 8 vCPUs (AMD EPYC, Intel Xeon).", "rough r²SCAN bands, with their saddles and descents, in our DFT code, 78 runs (153 atoms): 54 to 1,681 s each on 8 vCPUs (AMD EPYC, AMD EPYC 9755, Intel Xeon).", "a rough r²SCAN saddle and its descents, in our DFT code, 4 runs (153 atoms): 340 to 707 s each on 4 vCPUs (Intel Xeon).", "r²SCAN saddle search and single point, in our DFT code, 5 runs (153 atoms): 177 to 450 s each on 8 vCPUs (AMD EPYC, AMD EPYC 9755, Intel Xeon).", "single points in HSE06, DD-PBE0, HISS, with the search for lower states, in our DFT code, 8 runs (153 atoms): 35 to 90 s each on one H100.", "HSE06 saddle search and single point, in our DFT code, 4 runs (153 atoms): 22 to 30 s each on one H100.", "r²SCAN relaxation and single point, in our DFT code, 4 runs (153 atoms): 133 to 372 s each on 8 vCPUs (AMD EPYC, AMD EPYC 9755, Intel Xeon).", "HSE06 relaxation and single point, in our DFT code, 3 runs (153 atoms): 19 to 22 s each on one H100.", "the whole cell's rough r²SCAN force constants, by finite differences, in our DFT code, 3 runs (153 atoms): 11,262 to 25,201 s each on 4 vCPUs (AMD EPYC, Intel Xeon).", "the whole cell's rough r²SCAN force constants, by finite differences, in our DFT code, 2 runs (153 atoms): 150 to 156 s each on one H100.", "HSE06 relaxation and single point, in our DFT code (153 atoms): 368 s on 16 vCPUs (AMD EPYC)."]}